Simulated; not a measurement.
{"formula": "Ni2CuBi4", "space_group": "Cmcm", "property": "orbital make-up of the electronic states", "method": {"name": "r²SCAN+rVV10, with Löwdin's projections of the states", "program": "our DFT code", "known_error": "In our tests on 61 crystals, our DFT code and VASP agreed within 0.05 eV on a centre and 1 point on a share nine times in ten, but another choice of orbitals often changes a share by 10 to 60% of itself, and typically moves a centre by 0.1 eV, or by 0.3 for an early metal's d and 0.7 for a metal's p."}, "notes": ["Our DFT code projects the states on free atoms' orbitals, made orthogonal by Löwdin's method, and our own script averages over energy, so counts and shares are approximate.", "A shell's centre is the mean energy of the middle 80% of its filled states, over all its element's atoms, and its marks are the means around their 10% and 90% points. Its count includes its share of the bonds, so a formally empty shell has one too.", "Energies are from the Fermi level, and states are counted down to −12 eV, or −17 for Bi 6s and Bi 6p. A shell may have gaps between its marks, so its centre is a mean and needn't be a level. Weight in a distant band can pull a mark far out, and the centre too.", "Densities of states are of both spins, and are converged to about 5%, except beside narrow peaks and in dips. Those at the Fermi level are averaged over about 0.1 eV, so beside a steep edge they take in its tail.", "The rest of the states lies in shells that aren't named, such as most elements' outer s, or in no orbital, as between the atoms. Most metals' empty p shells aren't projected on, so their neighbours' counts and shares take in part of that weight.", "These states are calculated without spin–orbit coupling, which would split Bi 6p."], "structure": {"cell": {"a": 3.92, "b": 12.746, "c": 12.728}, "sites": [["Ni", "4c", 0, 0.0129, 0.25], ["Ni", "4c", 0, 0.3931, 0.25], ["Cu", "4c", 0, 0.2035, 0.25], ["Bi", "8f", 0, 0.1639, 0.6224], ["Bi", "8f", 0, 0.4293, 0.622]], "relaxed_in": "r²SCAN+rVV10", "starting_structure": "a guess, made by putting other elements into another crystal's structure, and relaxing or resizing it with learned potentials"}, "values": {"filled_shells": {"Ni 3d": {"electrons_per_atom": 8.9, "centre_eV": -2.13, "lower_mark_eV": -3.7, "upper_mark_eV": -1.0}, "Cu 3d": {"electrons_per_atom": 9.8, "centre_eV": -2.81, "lower_mark_eV": -3.7, "upper_mark_eV": -1.7}, "Bi 6s": {"electrons_per_atom": 1.9, "centre_eV": -11.09, "lower_mark_eV": -12.8, "upper_mark_eV": -5.8}, "Bi 6p": {"electrons_per_atom": 3.2, "centre_eV": -3.26, "lower_mark_eV": -6.6, "upper_mark_eV": -0.9}}, "states_at_the_fermi_level_per_eV_per_atom": 0.36, "mean_states_per_eV_per_atom_in_ranges_from_the_fermi_level": {"−1.5 to 0 eV": 0.8, "−0.3 to 0 eV": 0.28, "0 to 0.3 eV": 0.43, "0 to 1.5 eV": 0.42}, "shares_at_the_fermi_level_percent": {"Bi 6p": 56, "Ni 3d": 31, "Bi 6s": 4, "Cu 3d": 3, "the rest": 5}, "states_at_the_fermi_level_per_eV_per_atom_of_its_element": {"Ni 3d": 0.39, "Cu 3d": 0.086, "Bi 6s": 0.025, "Bi 6p": 0.35}}, "ground_state": {"method": "r²SCAN+rVV10", "program": "our DFT code", "energy_above_hull_meV_per_atom": 3, "magnetic_order": "none"}, "notes_on_the_results": {"notes": ["Within 1.5 eV of the Fermi level the density of states, per eV and atom and averaged over about 0.1 eV, is highest (1.44) at −1.35 eV. Within 1.5 eV of the Fermi level it is lowest (0.26) at −0.20 eV.", "The remaining notes are on the crystal's structure and ground state.", "Spin–orbit coupling takes the ground state's density of states at the Fermi level from 0.36 to 0.28 per eV per atom."]}, "run_times": {"this_property": ["Our DFT code, r²SCAN+rVV10 single point with density of states (14 atoms, 300 k-points, 1,944-point k-mesh for the density of states): 96 s on 16 vCPUs (AMD EPYC)."]}}